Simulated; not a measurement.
{"step": "Al(C2H5)Cl* → Al(C2H5)* + Cl*", "face": "RuAl(100)", "method": "r²SCAN+rVV10 single points in two plane-wave PAW programs, our DFT code and VASP 6.6.1 (at 600 eV, mostly on its GW or hard potentials, with real-space projectors and from a rough start in RPBE), on a saddle and the minima on its two sides, as rev-vdW-DF2 made them from a learned potential's path. They share the slab of 84 atoms, the k-mesh and the smearing. Both values are without spin, so that they can be compared. rev-vdW-DF2 found no moment at the saddle, though r²SCAN may have a lower, magnetic state. The minima needn't be the lowest states of the reactants and products, and a star marks what is adsorbed. This tests the programs, and says nothing of the functional's own error.", "bonded": {"before": "Al to 4 Al and 1 Ru; Cl to 1 Al", "top": "Al to 4 Al and 1 Ru; Cl to 2 Al", "after": "Al to 4 Al and 1 Ru; Cl to 1 Al"}, "top_above_the_minimum_before_it_eV": {"our DFT code": 0.73, "VASP": 0.733, "difference": "0.003 eV, 0.4% of their mean size"}, "top_above_the_minimum_after_it_eV": {"our DFT code": 0.076, "VASP": 0.082, "difference": "0.006 eV, of values near zero"}, "run_times": ["r²SCAN+rVV10 single point on a slab in our DFT code, with a search for lower electronic states, 3 runs (93 atoms): 133 to 289 s each on 16 vCPUs (AMD EPYC, Intel Xeon)."]}